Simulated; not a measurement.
{"material": "Fd-3m YIr₂(100) on C222₁ Y₃TaO₇(010)", "family": "metals on semiconductors and insulators", "design": {"substrate": "Y3TaO7", "film": "YIr2", "fit": 1}, "method": "One abrupt interface between two stoichiometric slabs in vacuum, at 0 K, with the film strained to the substrate. Indices are on the axes of each space group's standard setting. Each crystal was relaxed beforehand in r²SCAN+rVV10 in VASP. The learned potential PET-MAD ranked its faces and endings, and with D3 chose the arrangement, and but for magnetic metals and some other magnets set the film's thinning and inner displacements and each slab's far face, which DFT holds as they are. r²SCAN+rVV10 in our DFT code (PAW, 480 eV, dipole correction) relaxed up to 6 Å on each side of the interface, and the same atoms of each slab alone, for up to three pairs of endings. The values are those of the pair with the highest work of separation less the cost of its two cuts, which is the potential's less what the bare slabs gain in DFT. Band edges are those of the unstrained bulk crystals in HSE06, plus any spin–orbit shift from r²SCAN in VASP, lined up by the atoms' potentials in each slab's middle, and followed to the interface along any field there.", "check_against_measurements": {"summary": "The barriers were compared with published measurements on 249 pairs, whatever face was measured and with a pair's two barriers related by its measured gap, and were 0.45 eV off for electrons and 0.53 for holes (root mean square), with the largest misses on wide gaps. Their differences between two substrates under one metal beat predicting none, though for electrons only narrowly without the gaps of over 5 eV, but those between two metals on one substrate didn't: they were 0.44 eV off against 0.38, though 70% of those measured at 0.2 eV or more had the right sign. The works were compared with those of 62 pairs, mostly from liquid drops on ceramics or glass and then raised by 28% (the median by which the solid metals' calculated surface energies exceed their liquids' measured surface tensions), and were 0.76 J/m² too high on average, most of all on nitrides, SiC and diamond, and their differences were worse than predicting none (1.04 against 0.54 J/m²). The dipole is unchecked. Where two metals' barriers were calculated to differ by 0.65 eV or more, the measured difference was typically a third of that, so a ranking of metals is the calculation's, and may not hold in real contacts. The 25 electron barriers that were calculated at 0.6 eV or less, with 1.5 eV or more for holes, were 0.5 eV too low on average. About a fifth of the library was added after this comparison: most of its magnets, ordered alloys and semimetals, every crystal of over 24 atoms, and those with Pr, Nd or a noble gas. Eleven electron barriers with those metals, seven of them Cr's, were then 0.77 eV off, or 0.43 without Cr on BN, which was 2.2 eV too low. Three more were stopped unfinished.", "properties": {"electron barrier": {"bar": "missed, with an error in a change of substrate of 0.63 eV, against a bar of 0.40 and 1.31 for predicting no change", "least_change_taken_as_resolved": "0.65 eV"}, "hole barrier": {"bar": "missed, with an error in a change of substrate of 0.80 eV, against a bar of 0.40 and 1.71 for predicting no change", "least_change_taken_as_resolved": "0.8 eV"}}, "failed": {"a barrier's change between two metals on one substrate": "an error of 0.44 eV, against a bar of 0.40 and 0.38 for predicting no change", "work of separation": "an error in a change of 1.04 J/m², against a bar of 0.45 and 0.54 for predicting no change"}}, "known_limit": "Against measurements of liquid metals on crystals with a gap, this method's works of separation did worse than predicting no change. They are those of ideal, clean faces, and can be many times the measured ones, above all on diamond, SiC and nitrides.", "warnings": ["Nothing tests how far the two crystals would react in time, or whether this interface could be grown. Other faces, endings or oxygen contents can give very different values."], "caution": "Some of these results are doubtful; see the notes after them.", "substrate": {"formula": "Y3TaO7", "space_group": "C222_1", "lattice_lengths_A": [7.451, 10.467, 7.424], "face": "(010)", "cells_in_the_ending": 1, "outer_planes_before_relaxing": "O, Y₂ at 1.3 Å, O₅ at 2.5 Å (the cut goes through a plane of O₆, and leaves it partly filled, with O)", "on_the_relaxed_bare_face": "each element's outermost atom lies at a depth of 0.0 Å for O, 1.2 Å for Y and 3.5 Å for Ta", "hse06_gap_eV": 5.07, "r2scan_rvv10_gap_without_spin_orbit_coupling_eV": 4.06, "spin_orbit_coupling_included": true, "bare_ionisation_energy_eV": 7.0, "bare_electron_affinity_eV": 1.94}, "film": {"formula": "YIr2", "space_group": "Fd-3m", "lattice_lengths_A": [7.514, 7.514, 7.514], "face": "(100)", "cells_in_the_ending": 1, "outer_planes_before_relaxing": "Y, Ir₂ at 0.9 Å, Y at 1.9 Å, Ir₂ at 2.8 Å", "on_the_relaxed_bare_face": "each element's outermost atom lies at a depth of 0.0 Å for Y and 0.9 Å for Ir", "note": "The lattice lengths are the unstrained crystal's, and the bare levels the strained film's.", "bare_work_function_eV": 3.24}, "fit": "2 cells of YIr₂(100) on 1 of Y₃TaO₇(010), with [010] along [001], in 55.3 Å² and 130 atoms; the film is strained by −0.8% and −1.2% in the plane and +1.3% along its normal", "values": {"electron_barrier_eV": 0.65, "hole_barrier_eV": 4.42, "work_of_separation_J_per_m2": 2.19, "shortest_distance_across_A": 2.21, "interface_dipole_eV": 0.65}, "standard_errors": {}, "definitions": {"electron_barrier_eV": "The substrate's conduction edge less the Fermi level.", "hole_barrier_eV": "The Fermi level less the substrate's valence edge.", "work_of_separation_J_per_m2": "The energy to part the interface into two relaxed slabs, with the film still strained.", "shortest_distance_across_A": "The shortest distance between an atom of the substrate and one of the film.", "interface_dipole_eV": "How far joining raises the film's levels against the substrate's, from where a common vacuum level puts them."}, "search": ["the learned potential PET-MAD, with D3's dispersion, relaxed 48 placings of 3 pairs of endings, and has a work of separation of 2.33 J/m² for this one", "Y₃TaO₇ ends, before relaxing and in one cell of its face, in O, Y₂ at 1.3 Å, O₅ at 2.5 Å (the cut goes through a plane of O₆, and leaves it partly filled, with O)", "YIr₂ ends, before relaxing and in one cell of its face, in Y, Ir₂ at 0.9 Å, Y at 1.9 Å, Ir₂ at 2.8 Å"], "other_endings": ["in the same DFT with YIr₂ ending in Ir₂, Y at 0.9 Å, Ir₂ at 1.9 Å, Y at 2.8 Å, which ranks 0.90 J/m² behind: electron barrier 2.40 eV, hole barrier 2.67 eV, dipole +0.47 eV and work of separation 1.30 J/m², with a bare work function of 4.81 eV for YIr₂ and Y–O nearest across (its joined cell's furthest atom, of O, moved 0.40 Å)", "in the same DFT with YIr₂ ending in Ir, Y at 0.9 Å, Ir₂ at 1.9 Å, Y at 2.8 Å (the cut goes through a plane of Ir₂, and leaves it partly filled, with Ir), which ranks 1.21 J/m² behind: electron barrier 1.71 eV, hole barrier 3.36 eV, dipole +0.14 eV and work of separation 1.24 J/m², with a bare work function of 3.79 eV for YIr₂ and Y–O nearest across (its joined cell's furthest atom, of Ir, moved 0.52 Å)"], "bonding": "shortest distance across 2.21 Å (Y–O, the film's atom first); contacts within 1.17 times their covalent radii and 0.7 Å of both atoms' shortest: Y–O 9.0 per nm² at 2.21–2.44 Å, Ir–Y 7.2 per nm² at 2.65–3.23 Å", "structure": {"cell_A": [[7.424, 0.0, 0.0], [0.0, 7.451, 0.0], [0.0, 0.0, 50.4]], "symbols": "O Y Y O O O O O O Y Y Ta Ta O O O O O O O Y Y Y Y O O O O O O O Y Y Ta Ta O O O O O O O Y Y Y Y O O O O O O O Y Y Ta Ta O O O O O O O Y Y Y Y O O O O O O O Y Y Ta Ta O O O O O O Y Y O Ir Ir Y Ir Ir Y Ir Ir Y Ir Ir Y Ir Ir Y Ir Ir Y Ir Ir Y Ir Ir Y Ir Ir Y Ir Ir Y Ir Ir Y Ir Ir Y Ir Ir Y Ir Ir Y", "substrate_atoms": 88, "positions_from_the_learned_potential_A": [[1.86, 7.44, 7.45], [1.82, 5.82, 8.74], [1.9, 1.61, 8.73], [1.86, 3.72, 9.48], [7.25, 5.87, 9.79], [3.88, 1.57, 9.78], [3.83, 5.86, 9.75], [7.31, 1.58, 9.74], [1.86, 7.45, 10.36], [3.6, 3.93, 11.01], [0.11, 3.52, 11.0], [3.77, 0.02, 10.92], [7.37, 7.42, 10.92], [5.57, 7.45, 11.69], [0.18, 1.53, 12.29], [3.53, 5.93, 12.3], [3.42, 1.3, 12.38], [0.3, 6.17, 12.39], [5.57, 3.73, 12.1], [1.85, 3.73, 12.36], [5.52, 1.73, 13.4], [5.62, 5.72, 13.4], [1.8, 1.94, 13.76], [1.91, 5.51, 13.77], [5.57, 0.0, 14.76], [1.86, 0.0, 14.87], [7.12, 2.35, 14.88], [4.02, 5.1, 14.88], [3.9, 2.2, 14.93], [7.24, 5.25, 14.93], [1.86, 3.73, 15.51], [3.71, 0.19, 16.22], [0.0, 7.26, 16.22], [3.71, 3.73, 16.22], [0.0, 3.72, 16.22], [5.57, 3.73, 16.92], [0.19, 5.25, 17.5], [3.52, 2.2, 17.5], [3.4, 5.1, 17.55], [0.31, 2.35, 17.55], [5.57, 0.0, 17.57], [1.86, 0.0, 17.67], [5.51, 5.46, 18.65], [5.62, 1.99, 18.65], [1.8, 5.72, 19.02], [1.91, 1.73, 19.02], [5.57, 3.73, 20.0], [1.86, 3.73, 20.1], [7.12, 6.08, 20.11], [4.02, 1.37, 20.11], [3.9, 5.93, 20.16], [7.24, 1.52, 20.16], [1.86, 0.0, 20.75], [3.71, 3.92, 21.45], [0.0, 3.53, 21.45], [3.71, 0.01, 21.45], [0.0, 7.44, 21.45], [5.57, 0.0, 22.15], [0.19, 1.52, 22.74], [3.52, 5.93, 22.74], [3.4, 1.37, 22.78], [0.31, 6.08, 22.78], [5.57, 3.73, 22.8], [1.86, 3.73, 22.9], [5.55, 1.76, 23.77], [5.62, 5.65, 23.91], [1.8, 2.0, 24.21], [1.88, 5.46, 24.28], [5.56, 0.02, 25.11], [1.87, 0.02, 25.47], [7.14, 2.26, 25.37], [3.91, 5.26, 25.53], [3.94, 2.22, 25.28], [7.25, 5.27, 25.58], [1.83, 3.68, 25.92], [3.86, 0.17, 26.47], [7.29, 0.15, 26.41], [3.7, 3.62, 26.63], [0.06, 3.66, 26.85], [5.57, 3.75, 27.11], [0.2, 4.8, 28.45], [3.42, 1.94, 27.77], [3.29, 4.59, 28.28], [0.27, 1.97, 27.87], [5.6, 7.19, 27.91], [5.37, 5.22, 29.02], [6.29, 1.28, 29.46], [5.25, 3.07, 30.01], [7.3, 4.77, 42.95], [1.79, 6.69, 42.94], [0.84, 2.0, 42.35], [1.78, 4.77, 41.17], [7.31, 6.68, 41.18], [6.4, 3.87, 40.29], [3.64, 4.82, 39.31], [1.75, 2.92, 39.3], [0.83, 5.73, 38.36], [5.47, 4.79, 37.38], [7.33, 2.93, 37.38], [2.69, 3.87, 36.43], [7.35, 4.8, 35.53], [1.76, 6.72, 35.48], [0.78, 2.04, 34.55], [1.78, 4.85, 33.68], [7.32, 6.55, 33.57], [6.04, 3.55, 32.15], [3.55, 5.09, 31.77], [1.5, 3.04, 31.87], [0.98, 5.63, 30.59], [3.59, 1.04, 42.95], [5.5, 2.96, 42.94], [4.55, 5.73, 42.35], [5.49, 1.05, 41.17], [3.6, 2.96, 41.18], [2.69, 0.14, 40.29], [7.35, 1.1, 39.31], [5.46, 6.64, 39.3], [4.55, 2.01, 38.36], [1.76, 1.07, 37.38], [3.62, 6.66, 37.38], [6.4, 0.14, 36.43], [3.65, 1.07, 35.44], [5.49, 2.94, 35.42], [4.61, 5.67, 34.54], [5.56, 1.03, 33.54], [3.59, 2.96, 33.53], [2.89, 0.26, 32.63], [0.24, 0.93, 31.77], [5.62, 6.5, 31.59], [3.07, 2.86, 29.72]], "relaxed_positions_A": [[1.86, 7.44, 7.45], [1.82, 5.82, 8.74], [1.9, 1.61, 8.73], [1.86, 3.72, 9.48], [7.25, 5.87, 9.79], [3.88, 1.57, 9.78], [3.83, 5.86, 9.75], [7.31, 1.58, 9.74], [1.86, 7.45, 10.36], [3.6, 3.93, 11.01], [0.11, 3.52, 11.0], [3.77, 0.02, 10.92], [7.37, 7.42, 10.92], [5.57, 7.45, 11.69], [0.18, 1.53, 12.29], [3.53, 5.93, 12.3], [3.42, 1.3, 12.38], [0.3, 6.17, 12.39], [5.57, 3.73, 12.1], [1.85, 3.73, 12.36], [5.52, 1.73, 13.4], [5.62, 5.72, 13.4], [1.8, 1.94, 13.76], [1.91, 5.51, 13.77], [5.57, 0.0, 14.76], [1.86, 0.0, 14.87], [7.12, 2.35, 14.88], [4.02, 5.1, 14.88], [3.9, 2.2, 14.93], [7.24, 5.25, 14.93], [1.86, 3.73, 15.51], [3.71, 0.19, 16.22], [0.0, 7.26, 16.22], [3.71, 3.73, 16.22], [0.0, 3.72, 16.22], [5.57, 3.73, 16.92], [0.19, 5.25, 17.5], [3.52, 2.2, 17.5], [3.4, 5.1, 17.55], [0.31, 2.35, 17.55], [5.57, 0.0, 17.57], [1.86, 0.0, 17.67], [5.51, 5.46, 18.65], [5.62, 1.99, 18.65], [1.8, 5.72, 19.02], [1.91, 1.73, 19.02], [5.57, 3.73, 20.0], [1.86, 3.73, 20.1], [7.12, 6.08, 20.11], [4.02, 1.37, 20.11], [3.9, 5.93, 20.16], [7.24, 1.52, 20.16], [1.86, 0.0, 20.75], [3.71, 3.92, 21.45], [0.0, 3.53, 21.45], [3.71, 0.01, 21.45], [0.0, 7.44, 21.45], [5.57, 0.0, 22.15], [0.19, 1.52, 22.74], [3.52, 5.93, 22.74], [3.4, 1.37, 22.78], [0.31, 6.08, 22.78], [5.57, 3.73, 22.8], [1.86, 3.73, 22.9], [5.55, 1.76, 23.8], [5.61, 5.64, 23.95], [1.8, 2.01, 24.25], [1.87, 5.45, 24.31], [5.56, 0.02, 25.1], [1.88, 0.02, 25.45], [7.15, 2.25, 25.34], [3.91, 5.24, 25.51], [3.92, 2.21, 25.28], [7.26, 5.28, 25.53], [1.83, 3.69, 25.94], [3.87, 0.17, 26.49], [7.28, 0.15, 26.43], [3.69, 3.61, 26.67], [0.04, 3.68, 26.87], [5.56, 3.78, 27.1], [0.21, 4.85, 28.4], [3.46, 1.94, 27.76], [3.28, 4.54, 28.31], [0.24, 2.0, 27.84], [5.62, 7.19, 27.89], [5.33, 5.24, 29.06], [6.3, 1.29, 29.47], [5.3, 3.11, 30.04], [7.3, 4.77, 42.92], [1.79, 6.69, 42.91], [0.83, 2.01, 42.32], [1.78, 4.78, 41.14], [7.31, 6.69, 41.15], [6.4, 3.87, 40.27], [3.64, 4.83, 39.28], [1.74, 2.92, 39.27], [0.83, 5.74, 38.33], [5.47, 4.8, 37.35], [7.33, 2.94, 37.35], [2.69, 3.87, 36.4], [7.34, 4.79, 35.48], [1.75, 6.72, 35.47], [0.79, 2.04, 34.54], [1.77, 4.83, 33.68], [7.32, 6.6, 33.59], [6.09, 3.6, 32.19], [3.56, 5.05, 31.76], [1.5, 3.05, 31.84], [1.02, 5.64, 30.57], [3.59, 1.05, 42.92], [5.5, 2.97, 42.91], [4.55, 5.73, 42.32], [5.49, 1.05, 41.14], [3.6, 2.96, 41.15], [2.69, 0.15, 40.27], [7.35, 1.1, 39.28], [5.46, 6.65, 39.27], [4.54, 2.01, 38.33], [1.76, 1.07, 37.35], [3.62, 6.66, 37.35], [6.4, 0.14, 36.4], [3.65, 1.06, 35.41], [5.48, 2.94, 35.39], [4.6, 5.68, 34.53], [5.55, 1.02, 33.5], [3.59, 2.98, 33.52], [2.85, 0.24, 32.63], [0.25, 0.89, 31.71], [5.58, 6.56, 31.59], [3.12, 2.75, 29.79]], "largest_force_eV_per_A": 0.013}, "notes_on_the_results": {"warnings": ["Y₃TaO₇'s bare levels, and so the dipole, are those of its partly filled plane, and may be far from a real surface's. So may the line-up, where the crystals hardly bond.", "The joined cell has rearranged, moving an atom of Y in YIr₂ by 1.8 Å, and another search could end elsewhere."]}, "run_times": ["structure search with the learned potential PET-MAD and D3 (130 atoms): 379 s on 16 vCPUs (AMD EPYC).", "r²SCAN+rVV10 potentials and edges of a bulk crystal in our DFT code (22 atoms): 15 s on 16 vCPUs (AMD EPYC).", "HSE06 band edges of a bulk crystal in our DFT code (22 atoms): 13 s on 60 vCPUs (AMD EPYC).", "r²SCAN+rVV10 relaxation of a slab in our DFT code, 7 runs (42 to 130 atoms): 39 to 330 s each on 16 vCPUs (AMD EPYC).", "r²SCAN+rVV10 single point of a slab in our DFT code, 7 runs (42 to 130 atoms): 30 to 281 s each on 16 vCPUs (AMD EPYC)."]}